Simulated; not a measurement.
{"property": "how strain changes a point defect's energies", "host": "monoclinic HfO2", "formula": "HfO2", "defect": "F on a site of O paired with an interstitial F", "symbol": "F_O–F_i", "method": "Plane-wave PAW DFT, in a supercell of 144 sites with one k-point away from Γ, Gaussian smearing of 0.01 eV and no symmetry, at 0 K and without vibrations, dispersion or spin–orbit coupling. Each charge starts from its own lowest site, structure and spin, which a search of many sites, rebonded shapes and random moves had found in r²SCAN and HSE06, without strain and with an older build. HSE06 relaxed the atoms to 0.005 eV/Å without strain, and to 0.01 at each strain of the series. DD-r²SCAN and r²SCAN each moved the atoms again, without strain. Each method has its own lattice and elastic constants, and its cutoff's middle is 510 eV in HSE06, 570 eV in DD-r²SCAN and 570 eV in r²SCAN. DD-r²SCAN is a dielectric-dependent global hybrid on r²SCAN, whose 22.0% of exact exchange is the inverse of r²SCAN's optical permittivity. Each relaxed cell was searched for lower electronic states, with an open shell's net spin held. A strained one starts from the unstrained structure and magnetic order, so another form may come lower under strain. Dipoles come from the stress less the perfect supercell's, averaged over the defect's own symmetry. Charged formation energies have Kumagai and Oba's correction, with r²SCAN's static permittivity and its slope in the strain. Their dipoles take the band edge's own slope, in place of the program's estimated offset.", "known_error": "Against measurements, and as a share of their mean size, HSE06 missed the volumes of 12 dopants in Si, Ge, GaAs and diamond by 20% on average, the pressure shifts of 16 levels in Si, Ge, GaAs and InP by 19%, and the traceless dipoles of 6 defects in Si and diamond by 26%, with every clear sign right. Most of those levels' shifts are largely the band's own. No other host was checked, and so no oxide or nitride.", "definitions": "Strain and stress are positive in tension. The conventional cell's a lies along x and its b in the plane of x and y, and tensors are listed as xx, yy, zz, yz, xz and xy. The elastic dipole is minus the formation energy's slope in the strain, with the atoms' chemical potentials fixed. The relaxation volume is that energy's slope in the pressure, where 1 Å³ is 6.24 meV/GPa. It's the crystal's change of volume at a fixed number of sites. An atom's listed neighbours are only its nearest, and may leave out bonds that are over about a tenth longer. A charged defect's values depend on where its electrons go, and have the Fermi level tied to the valence band's top unless they name the conduction band. Where a strain splits either edge, dipoles and slopes take its mean, while the series takes the highest valence state and the lowest conduction one. Under biaxial strain the crystal is a film on the named plane with a free face, and under uniaxial stress a bar along the named direction with free sides, both by linear elasticity. The values hold only for the printed form and its copies under the host's symmetry. Any form on an unlike site or along an unlike bond wasn't strained, though it can lie close in energy and have slopes of the other sign.", "notes": ["By the search it can also take the charge +1, at which it wasn't strained.", "All the methods share a supercell and k-point that needn't have the host's symmetry. Where an unpaired electron has nearly equal orbitals to choose from, that can pick one or turn the dipole."], "host_crystal": {"space_group": "P2_1/c", "a_b_c_Å": {"HSE06": [5.127, 5.174, 5.302], "DD-r²SCAN": [5.102, 5.164, 5.274], "r²SCAN": [5.113, 5.182, 5.295]}, "β_in_HSE06_degrees": 99.6, "volume_per_atom_Å3": {"HSE06": 11.56, "DD-r²SCAN": 11.42, "r²SCAN": 11.53}, "bulk_modulus_GPa": {"HSE06": 209, "DD-r²SCAN": 202, "r²SCAN": 195}, "elastic_constants_in_HSE06_GPa": {"C11": 358, "C12": 180, "C13": 107, "C15": 45, "C22": 421, "C23": 174, "C25": -9, "C33": 305, "C35": 2, "C44": 97, "C46": -11, "C55": 101, "C66": 141}, "band_gap_eV": {"HSE06": 5.72, "DD-r²SCAN": 6.59, "r²SCAN": 4.59}, "gap_under_pressure_meV_per_GPa": {"HSE06": 0.4, "DD-r²SCAN": 7.8, "r²SCAN": 5.4}, "dipole_to_add_per_unit_charge_for_the_conduction_band_in_HSE06_eV": [0.9, 1.7, -2.1, 0.0, -2.7, 0.0]}, "states": [{"charge": 0, "net_spin_μB": 0, "structure_in_HSE06": {"point_group_within_0.1_Å": "1", "in_words": "One F has 3 Hf at 2.20 to 2.31 Å, 1 F at 2.21 Å, 1 O at 2.38 Å and 4 O at 2.54 to 2.60 Å, and lies 0.79 Å from a site of O, which in the perfect crystal has 3 neighbours at a mean 2.08 Å. One F lies between the sites, with 1 F at 2.21 Å, 2 Hf at 2.23 to 2.29 Å, 4 O at 2.35 to 2.52 Å and 1 Hf at 2.50 Å. The host's other largest moves are O by 0.39 Å.", "nearest_atoms_Å": ["F 0.47 -0.58 -0.81", "F -0.47 0.58 0.81", "Hf -1.08 -1.52 0.42", "Hf 1.81 1.10 -0.08", "Hf -1.47 0.64 2.87", "Hf -0.67 0.66 -2.40", "O 0.58 -0.75 -3.19", "O -0.47 -1.11 2.45", "O -2.23 2.17 1.53", "O 0.74 2.72 0.55", "O -2.72 -0.42 1.31", "O 0.61 -2.64 0.69", "O 2.95 -0.45 -1.33", "O 1.01 1.71 -1.93", "O -2.09 -0.43 -1.29"]}, "Bader_charges_and_volumes_in_HSE06": "F -0.81 e and 10.3 Å³; F -0.82 e and 10.2 Å³; the perfect host's Hf +2.77 e and 9.8 Å³; the perfect host's O -1.39 e and 12.5 Å³", "elastic_dipole_eV": {"HSE06": [-1.0, 3.3, 2.9, -1.1, 2.5, -0.5], "DD-r²SCAN": [-1.5, 2.4, 3.8, -1.0, 2.9, -0.7], "r²SCAN": [-1.0, 2.6, 4.0, -0.9, 2.6, -0.7]}, "relaxation_volume_Å3": {"HSE06": 0.7, "DD-r²SCAN": 0.6, "r²SCAN": 1.0}, "slopes_of_the_formation_energy": {"meV_per_%_of_biaxial_strain": {"(0 0 1)": {"HSE06": 12, "DD-r²SCAN": 35, "r²SCAN": 29}}, "meV_per_%_of_strain_under_uniaxial_stress": {"[1 0 0]": {"HSE06": 39, "DD-r²SCAN": 42, "r²SCAN": 37}}}}, {"charge": -1, "net_spin_μB": 1, "structure_in_HSE06": {"point_group_within_0.04_Å": "1", "in_words": "One F has 3 Hf at 2.19 to 2.30 Å, 1 F at 2.23 Å, 1 O at 2.39 Å and 3 O at 2.56 to 2.59 Å, and lies 0.77 Å from a site of O, which in the perfect crystal has 3 neighbours at a mean 2.08 Å. One F lies between the sites, with 2 Hf at 2.19 to 2.23 Å, 1 F at 2.23 Å and 4 O at 2.35 to 2.52 Å. The host's other largest moves are O by 0.44 Å. The largest moments, in μB, are 0.32 on Hf.", "nearest_atoms_Å": ["F 0.50 -0.57 -0.82", "F -0.50 0.57 0.82", "Hf -1.04 -1.51 0.41", "Hf -1.43 0.65 2.85", "Hf 1.96 1.06 -0.10", "Hf -0.59 0.68 -2.41", "O -0.46 -1.13 2.45", "O 0.63 -0.75 -3.20", "O -2.19 2.18 1.51", "O -2.71 -0.42 1.29", "O 0.79 2.70 0.54", "O 0.63 -2.65 0.67", "O 2.99 -0.44 -1.38", "O -2.04 -0.42 -1.32"]}, "Bader_charges_and_volumes_in_HSE06": "F -0.82 e and 10.4 Å³; F -0.81 e and 10.2 Å³", "elastic_dipole_eV": {"HSE06": [4.4, 3.6, 3.9, -2.4, -1.2, 2.3], "DD-r²SCAN": [4.5, 2.7, 6.7, -2.4, -1.4, 2.3], "r²SCAN": [4.3, 2.9, 5.7, -2.2, -1.0, 1.8]}, "relaxation_volume_Å3": {"HSE06": 3.3, "DD-r²SCAN": 4.7, "r²SCAN": 4.2}, "relaxation_volume_with_the_Fermi_level_at_the_conduction_band_Å3": {"HSE06": 3.2, "DD-r²SCAN": 3.4, "r²SCAN": 3.4}, "slopes_of_the_formation_energy": {"meV_per_%_of_biaxial_strain": {"(0 0 1)": {"HSE06": -48, "DD-r²SCAN": -13, "r²SCAN": -21}}, "meV_per_%_of_strain_under_uniaxial_stress": {"[1 0 0]": {"HSE06": -31, "DD-r²SCAN": -36, "r²SCAN": -31}}}}], "levels": [{"transition": "(0/-1)", "notes": ["In r²SCAN it lies outside the gap."], "above_the_valence_band_eV": {"HSE06": 5.64, "DD-r²SCAN": 6.19, "r²SCAN": 4.77}, "growth_of_its_distance_from_the_valence_band_meV_per_GPa": {"HSE06": 16, "DD-r²SCAN": 25, "r²SCAN": 20}, "growth_of_its_distance_from_the_conduction_band_meV_per_GPa": {"HSE06": -16, "DD-r²SCAN": -18, "r²SCAN": -15}}], "agreement_of_the_methods": "Each of the defect's volumes and slopes has 3 methods. Of the 9 that aren't close to zero, they agree on every sign, and their range is a median 30% of the largest size. They agree on the order of the charges' volumes.", "series_in_HSE06": {"hydrostatic_pressure": {"volume_change_%": [-1.5, 0.0, 1.5], "pressure_GPa": [3.05, 0.0, -3.16], "band_gap_eV": [5.732, 5.718, 5.723], "charge_0": {"change_in_formation_energy_meV": [20, 0, -16], "mean_distance_from_F_to_its_3_nearest_Hf_Å": [2.253, 2.263, 2.269], "mean_distance_from_F_to_its_1_nearest_F_Å": [2.197, 2.21, 2.223]}, "charge_-1": {"change_in_formation_energy_meV": [79, 0, -53], "mean_distance_from_F_to_its_3_nearest_Hf_Å": [2.253, 2.263, 2.271], "mean_distance_from_F_to_its_2_nearest_Hf_Å": [2.212, 2.21, 2.207]}, "(0/-1)_above_the_valence_band_eV": [5.696, 5.637, 5.599]}, "biaxial_strain_on_(0 0 1)": {"strain_%": [-2.0, -1.0, 0.0, 1.0, 2.0], "stress_GPa": [-8.91, -4.41, 0.0, 4.24, 8.28], "volume_change_per_unit_strain": 1.08, "band_gap_eV": [5.882, 5.782, 5.718, 5.67, 5.63], "rise_of_the_valence_top_beyond_its_mean_slope_meV": [-37, -8, 0, -7, -28], "charge_0": {"change_in_formation_energy_meV": [-39, -20, 0, -1, -26], "mean_distance_from_F_to_its_3_nearest_Hf_Å": [2.29, 2.275, 2.263, 2.258, 2.259], "mean_distance_from_F_to_its_1_nearest_F_Å": [2.214, 2.211, 2.21, 2.208, 2.205]}, "charge_-1": {"change_in_formation_energy_meV": [108, 48, 0, -52, -112], "mean_distance_from_F_to_its_3_nearest_Hf_Å": [2.269, 2.265, 2.263, 2.261, 2.262], "mean_distance_from_F_to_its_2_nearest_Hf_Å": [2.262, 2.234, 2.21, 2.193, 2.183]}, "(0/-1)_above_the_valence_band_eV": [5.783, 5.705, 5.637, 5.586, 5.551]}, "uniaxial_stress_along_[1 0 0]": {"strain_%": [-1.0, 0.0, 1.0], "stress_GPa": [-2.48, 0.0, 2.59], "volume_change_per_unit_strain": 0.49, "band_gap_eV": [5.737, 5.718, 5.7], "charge_0": {"change_in_formation_energy_meV": [-42, 0, 29], "mean_distance_from_F_to_its_3_nearest_Hf_Å": [2.266, 2.263, 2.26], "mean_distance_from_F_to_its_1_nearest_F_Å": [2.206, 2.21, 2.218]}, "charge_-1": {"change_in_formation_energy_meV": [28, 0, -35], "mean_distance_from_F_to_its_3_nearest_Hf_Å": [2.262, 2.263, 2.263], "mean_distance_from_F_to_its_2_nearest_Hf_Å": [2.228, 2.21, 2.195]}, "(0/-1)_above_the_valence_band_eV": [5.706, 5.637, 5.573]}}, "run_times": ["HSE06 relaxation and search for lower states of the perfect supercell, in the DFT code (144 atoms): 42 s on one H200.", "HSE06 relaxation and search for lower states, in the DFT code, 2 runs (145 atoms): 41 to 49 s each on one H200.", "HSE06 relaxations and searches for lower states under strain of the perfect supercell, in the DFT code, 2 runs (144 atoms): 76 to 92 s each on one H200.", "HSE06 relaxations and searches for lower states under strain of the perfect supercell, in the DFT code (144 atoms): 138 s on one H100.", "HSE06 relaxations and searches for lower states under strain, in the DFT code, 2 runs (145 atoms): 259 to 272 s each on one H200.", "DD-r²SCAN relaxation and search for lower states of the perfect supercell, in the DFT code (144 atoms): 56 s on one H200.", "DD-r²SCAN relaxation and search for lower states, in the DFT code (145 atoms): 60 s on one H200.", "DD-r²SCAN relaxation and search for lower states, in the DFT code (145 atoms): 71 s on one H100.", "r²SCAN relaxation and search for lower states of the perfect supercell, in the DFT code (144 atoms): 178 s on 16 vCPUs (AMD EPYC).", "r²SCAN relaxation and search for lower states, in the DFT code, 2 runs (145 atoms): 223 to 299 s each on 16 vCPUs (AMD EPYC)."]}